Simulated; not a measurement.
{"material": "I4/m Zr₅Te₄(100) on P-4m2 Ga₂AsP(100) [zincblende (110)]", "family": "metals on semiconductors and insulators", "design": {"substrate": "Ga2AsP", "film": "Zr5Te4", "fit": 1}, "method": "One abrupt interface between two stoichiometric slabs in vacuum, at 0 K, with the film strained to the substrate. Indices are on the axes of each space group's standard setting. Each crystal was relaxed beforehand in r²SCAN+rVV10 in VASP. The learned potential PET-MAD ranked its faces and endings, and with D3 chose the arrangement, and but for magnetic metals and some other magnets set the film's thinning and inner displacements and each slab's far face, which DFT holds as they are. r²SCAN+rVV10 in our DFT code (PAW, 480 eV, dipole correction) relaxed up to 6 Å on each side of the interface, and the same atoms of each slab alone, for up to three pairs of endings. The values are those of the pair with the highest work of separation less the cost of its two cuts, which is the potential's less what the bare slabs gain in DFT. Band edges are those of the unstrained bulk crystals in HSE06, plus any spin–orbit shift from r²SCAN in VASP, lined up by the atoms' potentials in each slab's middle, and followed to the interface along any field there.", "check_against_measurements": {"summary": "The barriers were compared with published measurements on 249 pairs, whatever face was measured and with a pair's two barriers related by its measured gap, and were 0.45 eV off for electrons and 0.53 for holes (root mean square), with the largest misses on wide gaps. Their differences between two substrates under one metal beat predicting none, though for electrons only narrowly without the gaps of over 5 eV, but those between two metals on one substrate didn't: they were 0.44 eV off against 0.38, though 70% of those measured at 0.2 eV or more had the right sign. The works were compared with those of 62 pairs, mostly from liquid drops on ceramics or glass and then raised by 28% (the median by which the solid metals' calculated surface energies exceed their liquids' measured surface tensions), and were 0.76 J/m² too high on average, most of all on nitrides, SiC and diamond, and their differences were worse than predicting none (1.04 against 0.54 J/m²). The dipole is unchecked. Where two metals' barriers were calculated to differ by 0.65 eV or more, the measured difference was typically a third of that, so a ranking of metals is the calculation's, and may not hold in real contacts. The 25 electron barriers that were calculated at 0.6 eV or less, with 1.5 eV or more for holes, were 0.5 eV too low on average. About a fifth of the library was added after this comparison: most of its magnets, ordered alloys and semimetals, every crystal of over 24 atoms, and those with Pr, Nd or a noble gas. Eleven electron barriers with those metals, seven of them Cr's, were then 0.77 eV off, or 0.43 without Cr on BN, which was 2.2 eV too low. Three more were stopped unfinished.", "properties": {"electron barrier": {"bar": "missed, with an error in a change of substrate of 0.63 eV, against a bar of 0.40 and 1.31 for predicting no change", "least_change_taken_as_resolved": "0.65 eV"}, "hole barrier": {"bar": "missed, with an error in a change of substrate of 0.80 eV, against a bar of 0.40 and 1.71 for predicting no change", "least_change_taken_as_resolved": "0.8 eV"}}, "failed": {"a barrier's change between two metals on one substrate": "an error of 0.44 eV, against a bar of 0.40 and 0.38 for predicting no change", "work of separation": "an error in a change of 1.04 J/m², against a bar of 0.45 and 0.54 for predicting no change"}}, "known_limit": "Against measurements of liquid metals on crystals with a gap, this method's works of separation did worse than predicting no change. They are those of ideal, clean faces, and can be many times the measured ones, above all on diamond, SiC and nitrides.", "warnings": ["Under this face, Ga₂AsP's ordered cell has planes with unlike shares of As and P, where a random alloy's are alike. So its bare levels and the values belong to this ordering and ending, and needn't be the alloy's.", "Ga₂AsP is a small ordered cell, which stands for a crystal whose mixed atoms are usually disordered. Its gap and band edges may differ from a random one's by a few tenths of an eV.", "Nothing tests how far the two crystals would react in time, or whether this interface could be grown. Other faces, endings or oxygen contents can give very different values."], "substrate": {"formula": "Ga2AsP", "space_group": "P-4m2", "lattice_lengths_A": [3.912, 3.912, 5.561], "face": "(100)", "cells_in_the_ending": 1, "outer_planes_before_relaxing": "GaP, GaAs at 2.0 Å", "on_the_relaxed_bare_face": "each element's outermost atom lies at a depth of 0.0 Å for P, 0.5 Å for Ga and 2.1 Å for As", "hse06_gap_eV": 1.76, "r2scan_rvv10_gap_without_spin_orbit_coupling_eV": 1.45, "spin_orbit_coupling_included": true, "bare_ionisation_energy_eV": 5.4, "bare_electron_affinity_eV": 3.64}, "film": {"formula": "Zr5Te4", "space_group": "I4/m", "lattice_lengths_A": [10.804, 10.804, 3.87], "face": "(100)", "cells_in_the_ending": 1, "outer_planes_before_relaxing": "Te, Zr at 1.0 Å, Zr at 1.6 Å, Te at 2.5 Å", "on_the_relaxed_bare_face": "each element's outermost atom lies at a depth of 0.0 Å for Te and 1.1 Å for Zr", "note": "The lattice lengths are the unstrained crystal's, and the bare levels the strained film's.", "bare_work_function_eV": 3.53}, "fit": "1 cell of Zr₅Te₄(100) on 2 of Ga₂AsP(100), with [001] along [010], in 43.5 Å² and 75 atoms; the film is strained by +2.9% and +1.1% in the plane and −2.1% along its normal", "values": {"electron_barrier_eV": 0.53, "hole_barrier_eV": 1.23, "work_of_separation_J_per_m2": 0.85, "shortest_distance_across_A": 2.68, "interface_dipole_eV": -0.64}, "standard_errors": {}, "definitions": {"electron_barrier_eV": "The substrate's conduction edge less the Fermi level.", "hole_barrier_eV": "The Fermi level less the substrate's valence edge.", "work_of_separation_J_per_m2": "The energy to part the interface into two relaxed slabs, with the film still strained.", "shortest_distance_across_A": "The shortest distance between an atom of the substrate and one of the film.", "interface_dipole_eV": "How far joining raises the film's levels against the substrate's, from where a common vacuum level puts them."}, "search": ["the learned potential PET-MAD, with D3's dispersion, relaxed 32 placings of 2 pairs of endings, and has a work of separation of 0.93 J/m² for this one", "Ga₂AsP ends, before relaxing and in one cell of its face, in GaP, GaAs at 2.0 Å", "Zr₅Te₄ ends, before relaxing and in one cell of its face, in Te, Zr at 1.0 Å, Zr at 1.6 Å, Te at 2.5 Å", "Ga₂AsP's indices are on its ordered cell's axes, and its (100) is the (110) face of its parent zincblende"], "other_endings": ["in the same DFT with Ga₂AsP ending in GaAs, GaP at 2.0 Å, which ranks 0.09 J/m² behind: electron barrier 0.41 eV, hole barrier 1.35 eV, dipole −0.50 eV and work of separation 0.75 J/m², with a bare ionisation energy of 5.38 eV for Ga₂AsP and Te–Ga nearest across (its joined cell's furthest atom, of Ga, moved 0.50 Å)"], "bonding": "shortest distance across 2.68 Å (Zr–P, the film's atom first); contacts within 1.17 times their covalent radii and 0.7 Å of both atoms' shortest: Zr–P 4.6 per nm² at 2.68–2.88 Å, Te–Ga 2.3 per nm² at 2.77 Å, Zr–Ga 4.6 per nm² at 3.22–3.23 Å", "structure": {"cell_A": [[3.912, 0.0, 0.0], [0.0, 11.122, 0.0], [0.0, 0.0, 53.76]], "symbols": "Ga As Ga P Ga As Ga P Ga As Ga P Ga As Ga P Ga As Ga P Ga As Ga P Ga As Ga P Ga As Ga P Ga As Ga P Ga As Ga P Ga As Ga P Ga As Ga P Te Zr Zr Te Zr Te Zr Zr Te Te Zr Zr Te Zr Te Zr Zr Te Te Zr Zr Te Zr Te Zr Zr Te", "substrate_atoms": 48, "positions_from_the_learned_potential_A": [[1.96, 4.55, 7.72], [0.0, 0.17, 6.99], [0.01, 1.43, 9.11], [1.96, 2.78, 9.26], [1.96, 4.15, 11.21], [0.0, 0.04, 11.15], [0.0, 1.44, 13.13], [1.96, 2.78, 13.13], [1.96, 4.12, 15.09], [0.0, 0.0, 15.09], [0.0, 1.44, 17.05], [1.96, 2.78, 17.05], [1.96, 4.12, 19.0], [0.0, 0.0, 19.0], [0.0, 1.44, 20.96], [1.96, 2.78, 20.96], [1.96, 4.12, 22.91], [0.0, 0.0, 22.91], [3.91, 1.47, 24.83], [1.95, 2.8, 24.92], [1.95, 4.08, 26.94], [3.91, 11.11, 26.79], [3.9, 1.62, 28.51], [1.94, 2.72, 29.07], [1.96, 10.11, 7.72], [0.0, 5.73, 6.99], [0.01, 7.0, 9.11], [1.96, 8.34, 9.26], [1.96, 9.71, 11.21], [0.0, 5.6, 11.15], [0.0, 7.0, 13.13], [1.96, 8.34, 13.13], [1.96, 9.68, 15.09], [0.0, 5.56, 15.09], [0.0, 7.0, 17.05], [1.96, 8.34, 17.05], [1.96, 9.68, 19.0], [0.0, 5.56, 19.0], [0.0, 7.0, 20.96], [1.96, 8.34, 20.96], [1.96, 9.68, 22.91], [0.0, 5.56, 22.91], [3.91, 6.98, 24.84], [1.95, 8.32, 24.87], [1.95, 9.7, 26.77], [3.91, 5.53, 26.81], [3.9, 7.3, 28.46], [1.95, 8.55, 28.84], [3.91, 6.39, 46.77], [1.95, 4.54, 45.64], [1.95, 7.67, 45.0], [3.91, 2.76, 44.41], [3.91, 5.78, 43.7], [3.91, 8.89, 43.2], [1.96, 3.67, 42.36], [1.96, 7.19, 41.73], [1.95, 0.84, 41.47], [3.91, 5.17, 40.7], [3.91, 9.99, 40.49], [3.91, 2.32, 39.87], [1.96, 8.33, 39.04], [1.96, 0.23, 38.45], [1.95, 3.25, 37.87], [3.91, 9.26, 37.05], [3.91, 1.59, 36.42], [3.91, 6.4, 36.21], [1.95, 10.75, 35.44], [1.95, 4.39, 35.18], [1.95, 7.9, 34.59], [3.91, 2.73, 33.67], [3.91, 5.83, 33.23], [3.91, 8.88, 32.6], [1.95, 3.84, 31.77], [1.95, 7.26, 31.2], [3.91, 5.3, 30.32]], "relaxed_positions_A": [[1.96, 4.55, 7.72], [0.0, 0.17, 6.99], [0.01, 1.43, 9.11], [1.96, 2.78, 9.26], [1.96, 4.15, 11.21], [0.0, 0.04, 11.15], [0.0, 1.44, 13.13], [1.96, 2.78, 13.13], [1.96, 4.12, 15.09], [0.0, 0.0, 15.09], [0.0, 1.44, 17.05], [1.96, 2.78, 17.05], [1.96, 4.12, 19.0], [0.0, 0.0, 19.0], [0.0, 1.44, 20.96], [1.96, 2.78, 20.96], [1.96, 4.12, 22.91], [0.0, 0.0, 22.91], [3.91, 1.49, 24.84], [1.96, 2.83, 24.93], [1.95, 4.11, 26.99], [3.91, 11.11, 26.75], [3.91, 1.62, 28.48], [1.95, 2.72, 29.05], [1.96, 10.11, 7.72], [0.0, 5.73, 6.99], [0.01, 7.0, 9.11], [1.96, 8.34, 9.26], [1.96, 9.71, 11.21], [0.0, 5.6, 11.15], [0.0, 7.0, 13.13], [1.96, 8.34, 13.13], [1.96, 9.68, 15.09], [0.0, 5.56, 15.09], [0.0, 7.0, 17.05], [1.96, 8.34, 17.05], [1.96, 9.68, 19.0], [0.0, 5.56, 19.0], [0.0, 7.0, 20.96], [1.96, 8.34, 20.96], [1.96, 9.68, 22.91], [0.0, 5.56, 22.91], [3.91, 6.97, 24.87], [1.96, 8.31, 24.85], [1.95, 9.68, 26.77], [3.91, 5.6, 26.87], [3.91, 7.37, 28.57], [1.95, 8.66, 28.87], [3.91, 6.38, 46.77], [1.95, 4.52, 45.64], [1.95, 7.65, 44.99], [3.91, 2.74, 44.4], [3.91, 5.76, 43.69], [3.91, 8.87, 43.2], [1.96, 3.65, 42.36], [1.96, 7.17, 41.73], [1.95, 0.82, 41.47], [3.91, 5.16, 40.7], [3.91, 9.97, 40.49], [3.91, 2.31, 39.87], [1.96, 8.31, 39.03], [1.96, 0.21, 38.45], [1.95, 3.23, 37.87], [3.91, 9.25, 37.04], [3.91, 1.57, 36.42], [3.91, 6.38, 36.2], [1.96, 10.73, 35.43], [1.95, 4.35, 35.2], [1.95, 7.89, 34.61], [3.91, 2.74, 33.68], [3.91, 5.81, 33.2], [3.91, 8.84, 32.59], [1.95, 3.76, 31.73], [1.95, 7.22, 31.13], [3.91, 5.23, 30.32]], "largest_force_eV_per_A": 0.047}, "run_times": ["structure search with the learned potential PET-MAD and D3 (75 atoms): 111 s on 16 vCPUs (AMD EPYC).", "r²SCAN+rVV10 potentials and edges of a bulk crystal in our DFT code (4 atoms): 7 s on 16 vCPUs (Intel Xeon).", "HSE06 band edges of a bulk crystal in our DFT code (4 atoms): 6 s on 16 vCPUs (AMD EPYC).", "r²SCAN+rVV10 relaxation of a slab in our DFT code, 5 runs (27 to 75 atoms): 37 to 412 s each on 16 vCPUs (Intel Xeon).", "r²SCAN+rVV10 single point of a slab in our DFT code, 5 runs (27 to 75 atoms): 50 to 390 s each on 16 vCPUs (Intel Xeon)."]}